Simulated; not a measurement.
{"formula": "Sr3ZnRu2O9", "space_group": "P2_1/c", "property": "magnetic ordering temperature, exchange couplings and magnons", "method": {"name": "r²SCAN linear response, with a classical Monte Carlo", "program": "The DFT code and UppASD 6.0.2"}, "notes": ["The spins are turned slightly, with all the electrons free to relax, and the energy is mapped on E = −Σ J e·e over pairs of unit vectors, so a positive J favours parallel spins.", "The magnons are from linear spin-wave theory without anisotropy.", "The Curie–Weiss temperature is much rougher than an ordering temperature, and can have the wrong sign where couplings compete.", "A coupling's neighbours are the number of such pairs that an atom of its first site has, on average.", "With the same couplings, quantum spins S would have mean-field and Curie–Weiss temperatures (S + 1)/S times as large as these classical ones.", "An element's sites are numbered as they come in the structure.", "The remaining notes are on the crystal's structure and ground state.", "r²SCAN can choose the wrong magnetic order, or give one to a crystal that really has none."], "caution": "The crystal's structure or ground state is in some doubt; see the notes after the results.", "values": {"neel_temperature_K": 171, "mean_field_temperature_K": 316, "curie_weiss_temperature_K": -475, "model_keeps_the_order": true, "magnon_bandwidth_meV": 53, "fastest_magnon_speed_km_per_s": 27, "slowest_magnon_speed_km_per_s": 17, "mean_spins_with_what_they_induce_μB": {"Ru1": 2.75, "Ru2": 2.76}, "chief_couplings": [{"pair": "Ru1–Ru2", "distance_Å": 3.96, "neighbours": 3, "spins": "opposed", "J_meV": -29.0}, {"pair": "Ru2–Ru2", "distance_Å": 5.54, "neighbours": 2, "spins": "opposed", "J_meV": -4.6}, {"pair": "Ru2–Ru2", "distance_Å": 5.56, "neighbours": 7, "spins": "14% opposed", "J_meV": -3.6}, {"pair": "Ru1–Ru1", "distance_Å": 5.56, "neighbours": 9, "spins": "33% opposed", "J_meV": {"from": -4.7, "to": -3.2}}]}, "structure": {"cell": {"a": 13.69, "b": 5.555, "c": 9.647, "beta": 90.31}, "sites": [["Sr", "4e", 0.0817, 0.0141, 0.6658], ["Sr", "4e", 0.2494, 0.5136, 0.5005], ["Sr", "4e", 0.4201, 0.0167, 0.3327], ["Zn", "2a", 0, 0, 0], ["Zn", "2b", 0.5, 0, 0], ["Ru", "4e", 0.1653, 0.4996, 0.8334], ["Ru", "4e", 0.3347, 0.5011, 0.1669], ["O", "4e", 0.0712, 0.003, 0.1878], ["O", "4e", 0.0898, 0.7227, 0.937], ["O", "4e", 0.1026, 0.238, 0.9234], ["O", "4e", 0.2339, 0.7285, 0.2385], ["O", "4e", 0.2481, 0.2298, 0.2253], ["O", "4e", 0.2675, 0.5039, 0.982], ["O", "4e", 0.3966, 0.0037, 0.8436], ["O", "4e", 0.4136, 0.7355, 0.61], ["O", "4e", 0.4275, 0.2213, 0.5958]], "relaxed_in": "r²SCAN", "starting_structure": "a guess, made by putting other elements into another crystal's structure, and relaxing or resizing it with learned potentials"}, "ground_state": {"method": "r²SCAN", "program": "dft", "energy_above_hull_meV_per_atom": 0, "magnetic_order": "antiferromagnetic"}, "notes_on_the_results": {"notes": ["In this calculation it is an insulator. The moments on O1 (0.18 μB), O2 (0.19 μB), O3 (0.19 μB), O7 (0.19 μB), O8 (0.19 μB) and O9 (0.18 μB) count as induced, and not as spins. Induced moments are by Hirshfeld's partitioning.", "All of one atom's couplings add up to: Ru1 +82.3, Ru2 +81.3 meV. In such a sum each counts as positive where it favours this order. The model fades them out between 7 and 14 Å, and each sum is of the faded ones, though the chief couplings are given whole. In the model, parallel spins lie 102 meV per spin above this order, with the structure held.", "In the model this order is stable against every small turn, so no spiral, canting or other order lies lower.", "The response is on a k-mesh of 30 points, with a smearing of 0.05 eV.", "Moments on 4d and 5d elements, here Ru, often shrink when they're turned far, which this model leaves out.", "The remaining notes are on the crystal's structure and ground state.", "Without a U, the gap in r²SCAN of a compound with moments on an open d shell can be several times too narrow.", "The ground state leaves out spin–orbit coupling, which is strong on Ru, and can change or remove the moments, and with them the order and any gap."]}, "run_times": {"this_property": ["r²SCAN single point (60 atoms, 24 k-points, spin-polarised, light settings): 43 s on 16 vCPUs (Intel Xeon).", "r²SCAN single point with exchange couplings (60 atoms, 30 k-points, spin-polarised): 23 min on 16 vCPUs (Intel Xeon).", "UppASD, classical Heisenberg Monte Carlo temperature scan with the model's ground state and spin waves (8 spins and 472 couplings per cell, supercells of some thousands of spins): 96 s on 2 vCPUs (AMD EPYC).", "Together these used 6.3 vCPU-hours."]}}